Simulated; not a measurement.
{"series": "Ordered monolayers: R = 11-hydroxyundecyl; α-quartz SiO₂(0001) with 9.7 geminal silanols per nm²; 3.25 molecules per nm²", "what_changes": "the head", "about": "These values are gathered from the members' own records, and the series may have further members that aren't given here. A pair of members is compared in the methods that have both. The methods disagree on it if two put it in opposite orders, each by more than any stated margin, and it's otherwise too close to tell if one is within that margin. Signs are counted likewise. A percentage is null where the mean size is within the margin. Agreement between methods doesn't show that they're right.", "quantities": [{"quantity": "the energy of the equation, per molecule, in eV", "methods_and_checks": ["Plane-wave PAW DFT in VASP 6.6.1, at 0 K with no vibrations. rev-vdW-DF2 relaxed the structures, and r²SCAN+rVV10, optB88-vdW and BEEF-vdW are single points on those. These calculations missed our marks against measured monolayers, as their changes of work function are off by 69 to 87%, mostly too negative, and their energies are unchecked. A second, harder search of 55 random layers found a packing over 0.1 eV lower for 3 of them, by up to 0.3 eV (16%). It moved their changes of work function, which depend strongly on the packing, by about 0.14 eV (12%) on average, and by up to 1.6 eV."], "members": [{"member": "O–H* + R–Si(OH)₃ → O–Si(OH)₂R* + H₂O", "note": "One of the face's O has moved by 0.8 Å under the layer, and the values include that change of the face.", "rev-vdW-DF2": -1.26, "r²SCAN+rVV10": -1.31, "optB88-vdW": -1.75, "BEEF-vdW": -0.94}, {"member": "O–H* + R–SiMe₂(NMe₂) → O–SiMe₂R* + HNMe₂", "rev-vdW-DF2": -1.04, "r²SCAN+rVV10": -1.15, "optB88-vdW": -1.56, "BEEF-vdW": -0.69}], "agreement": {"margin": 0.1, "all methods": {"on_each_member's_sign": {"agree": 2, "disagree": 0}, "on_each_pair's_order": {"agree": 1, "disagree": 0}}, "r²SCAN+rVV10 against rev-vdW-DF2": {"on_each_member's_sign": {"agree": 2, "disagree": 0}, "on_each_pair's_order": {"agree": 1, "disagree": 0}, "mean_difference": -0.08, "mean_absolute_difference_as_percent_of_the_mean_size": 7.0, "mean_absolute_difference_in_changes_between_members_as_percent_of_their_mean_size": 27.3}, "optB88-vdW against rev-vdW-DF2": {"on_each_member's_sign": {"agree": 2, "disagree": 0}, "on_each_pair's_order": {"agree": 1, "disagree": 0}, "mean_difference": -0.505, "mean_absolute_difference_as_percent_of_the_mean_size": 43.9, "mean_absolute_difference_in_changes_between_members_as_percent_of_their_mean_size": 13.6}, "BEEF-vdW against rev-vdW-DF2": {"on_each_member's_sign": {"agree": 2, "disagree": 0}, "on_each_pair's_order": {"agree": 1, "disagree": 0}, "mean_difference": 0.335, "mean_absolute_difference_as_percent_of_the_mean_size": 29.1, "mean_absolute_difference_in_changes_between_members_as_percent_of_their_mean_size": 13.6}}}, {"quantity": "the change of work function, in eV", "methods_and_checks": ["Plane-wave PAW DFT in VASP 6.6.1, at 0 K with no vibrations. rev-vdW-DF2 relaxed the structures, and r²SCAN+rVV10, optB88-vdW and BEEF-vdW are single points on those. These calculations missed our marks against measured monolayers, as their changes of work function are off by 69 to 87%, mostly too negative, and their energies are unchecked. A second, harder search of 55 random layers found a packing over 0.1 eV lower for 3 of them, by up to 0.3 eV (16%). It moved their changes of work function, which depend strongly on the packing, by about 0.14 eV (12%) on average, and by up to 1.6 eV."], "members": [{"member": "O–H* + R–Si(OH)₃ → O–Si(OH)₂R* + H₂O", "note": "One of the face's O has moved by 0.8 Å under the layer, and the values include that change of the face.", "rev-vdW-DF2": -0.45, "r²SCAN+rVV10": -0.46, "optB88-vdW": -0.45, "BEEF-vdW": -0.45}, {"member": "O–H* + R–SiMe₂(NMe₂) → O–SiMe₂R* + HNMe₂", "rev-vdW-DF2": -0.93, "r²SCAN+rVV10": -0.93, "optB88-vdW": -0.93, "BEEF-vdW": -0.92}], "agreement": {"margin": 0.3, "all methods": {"on_each_member's_sign": {"agree": 2, "disagree": 0}, "on_each_pair's_order": {"agree": 1, "disagree": 0}}, "r²SCAN+rVV10 against rev-vdW-DF2": {"on_each_member's_sign": {"agree": 2, "disagree": 0}, "on_each_pair's_order": {"agree": 1, "disagree": 0}, "mean_difference": -0.005, "mean_absolute_difference_as_percent_of_the_mean_size": 0.7, "mean_absolute_difference_in_changes_between_members_as_percent_of_their_mean_size": 2.1}, "optB88-vdW against rev-vdW-DF2": {"on_each_member's_sign": {"agree": 2, "disagree": 0}, "on_each_pair's_order": {"agree": 1, "disagree": 0}, "mean_difference": 0.0, "mean_absolute_difference_as_percent_of_the_mean_size": 0.0, "mean_absolute_difference_in_changes_between_members_as_percent_of_their_mean_size": 0.0}, "BEEF-vdW against rev-vdW-DF2": {"on_each_member's_sign": {"agree": 2, "disagree": 0}, "on_each_pair's_order": {"agree": 1, "disagree": 0}, "mean_difference": 0.005, "mean_absolute_difference_as_percent_of_the_mean_size": 0.7, "mean_absolute_difference_in_changes_between_members_as_percent_of_their_mean_size": 2.1}}}]}